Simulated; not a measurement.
{"material": "P-4m2 AlInP₂(100) [zincblende (110)] on Fm-3m HfO₂(110)", "family": "junctions of semiconductors and insulators", "design": {"substrate": "HfO2 Fm-3m", "film": "AlInP2", "fit": 1}, "method": "One abrupt interface between two stoichiometric slabs in vacuum, at 0 K, with the film strained to the substrate. Indices are on the axes of each space group's standard setting. Each crystal was relaxed beforehand in r²SCAN+rVV10 in VASP. The learned potential PET-MAD ranked its faces and endings, and with D3 chose the arrangement, and but for magnetic metals and some other magnets set the film's thinning and inner displacements and each slab's far face, which DFT holds as they are. r²SCAN+rVV10 in our DFT code (PAW, 480 eV, dipole correction) relaxed up to 6 Å on each side of the interface, and the same atoms of each slab alone, for up to three pairs of endings. The values are those of the pair with the highest work of separation less the cost of its two cuts, which is the potential's less what the bare slabs gain in DFT. Band edges are those of the unstrained bulk crystals in HSE06, plus any spin–orbit shift from r²SCAN in VASP, lined up by the atoms' potentials in each slab's middle, and followed to the interface along any field there.", "check_against_measurements": {"summary": "The valence offsets were compared with published measurements on 103 pairs, whatever face was measured, and the conduction offsets on 40, many of them derived from measured gaps. They were 0.91 and 0.93 eV off (root mean square). Half of the valence offsets were within 0.38 eV, but 19 missed by over 1 eV, and the worst by 3.9 eV. Sorted afterwards, those with a face that is said to be made neutral by a partly filled plane, or with a warning of a field, did no better than predicting no change, and those with a gap of over 6 eV were about 1.2 eV off. The work and the dipole are unchecked. About a fifth of the library was added after this comparison: most of its magnets, ordered alloys and semimetals, every crystal of over 24 atoms, and those with Pr, Nd or a noble gas.", "properties": {"valence offset": {"bar": "missed, with a mean error in a change of 0.92 eV, against a bar of 0.35 and 1.76 for predicting no change", "least_change_taken_as_resolved": "0.95 eV"}, "conduction offset": {"bar": "missed, with a mean error in a change of 0.70 eV, against a bar of 0.35 and 1.42 for predicting no change", "least_change_taken_as_resolved": "0.95 eV"}}}, "known_limit": "Our DFT code often warns that a k-mesh, which is shifted off Γ, lacks the crystal's symmetry. For 107 bulk crystals with that warning, the HSE06 gaps were within 0.1 eV of VASP's. Its effect on the slabs is untested.", "warnings": ["Under this face, AlInP₂'s ordered cell has planes with unlike shares of In and Al, where a random alloy's are alike. So its bare levels and the values belong to this ordering and ending, and needn't be the alloy's.", "AlInP₂ is a small ordered cell, which stands for a crystal whose mixed atoms are usually disordered. Its gap and band edges may differ from a random one's by a few tenths of an eV.", "Nothing tests how far the two crystals would react in time, or whether this interface could be grown. Other faces, endings or oxygen contents can give very different values."], "caution": "Some of these results are doubtful; see the notes after them.", "substrate": {"formula": "HfO2", "space_group": "Fm-3m", "lattice_lengths_A": [5.038, 5.038, 5.038], "face": "(110)", "cells_in_the_ending": 1, "outer_planes_before_relaxing": "HfO₂, HfO₂ at 1.8 Å", "on_the_relaxed_bare_face": "each element's outermost atom lies at a depth of 0.0 Å for O and 0.3 Å for Hf", "hse06_gap_eV": 5.43, "r2scan_rvv10_gap_without_spin_orbit_coupling_eV": 4.29, "spin_orbit_coupling_included": true, "bare_ionisation_energy_eV": 6.62, "bare_electron_affinity_eV": 1.19}, "film": {"formula": "AlInP2", "space_group": "P-4m2", "lattice_lengths_A": [4.0, 4.0, 5.688], "face": "(100)", "cells_in_the_ending": 1, "outer_planes_before_relaxing": "AlP, InP at 2.0 Å", "on_the_relaxed_bare_face": "each element's outermost atom lies at a depth of 0.0 Å for P, 0.6 Å for Al and 2.1 Å for In", "note": "The lattice lengths are the unstrained crystal's, and the bare levels the strained film's.", "hse06_gap_eV": 2.19, "r2scan_rvv10_gap_without_spin_orbit_coupling_eV": 1.84, "spin_orbit_coupling_included": true, "bare_ionisation_energy_eV": 6.03, "bare_electron_affinity_eV": 3.84}, "fit": "3 cells of AlInP₂(100) on 4 of HfO₂(110), with [011] along [1-10], in 71.8 Å² and 192 atoms; the film is strained by +2.9% and +2.3% in the plane and −1.4% along its normal", "values": {"valence_offset_eV": 3.09, "conduction_offset_eV": -0.15, "work_of_separation_J_per_m2": 1.36, "shortest_distance_across_A": 1.71, "interface_dipole_eV": 2.51, "alignment": "straddling (type I), with the lower conduction edge in AlInP₂ and the higher valence edge in AlInP₂"}, "standard_errors": {}, "definitions": {"valence_offset_eV": "The film's valence edge less the substrate's.", "conduction_offset_eV": "The film's conduction edge less the substrate's.", "work_of_separation_J_per_m2": "The energy to part the interface into two relaxed slabs, with the film still strained.", "shortest_distance_across_A": "The shortest distance between an atom of the substrate and one of the film.", "interface_dipole_eV": "How far joining raises the film's levels against the substrate's, from where a common vacuum level puts them."}, "search": ["the learned potential PET-MAD, with D3's dispersion, relaxed 32 placings of 2 pairs of endings, and has a work of separation of 1.49 J/m² for this one", "HfO₂ ends, before relaxing and in one cell of its face, in HfO₂, HfO₂ at 1.8 Å", "AlInP₂ ends, before relaxing and in one cell of its face, in AlP, InP at 2.0 Å", "AlInP₂'s indices are on its ordered cell's axes, and its (100) is the (110) face of its parent zincblende"], "other_endings": ["in the same DFT with AlInP₂ ending in InP, AlP at 2.0 Å, which ranks 0.49 J/m² behind: valence offset +2.27 eV, conduction offset −0.97 eV, dipole +1.53 eV and work of separation 0.87 J/m², with a bare ionisation energy of 5.88 eV for AlInP₂ and In–O nearest across (its joined cell's furthest atom, of O, moved 1.17 Å)"], "bonding": "shortest distance across 1.71 Å (Al–O, the film's atom first); contacts within 1.17 times their covalent radii and 0.7 Å of both atoms' shortest: Al–O 2.8 per nm² at 1.71–1.76 Å, P–Hf 2.8 per nm² at 2.72–2.78 Å", "structure": {"cell_A": [[7.125, 0.0, 0.0], [0.0, 10.076, 0.0], [0.0, 0.0, 51.84]], "symbols": "Hf O O Hf O O Hf O O Hf O O Hf O O Hf O O Hf O O Hf O O Hf O O Hf O O Hf O O Hf O O Hf O O Hf O O Hf O O Hf O O Hf O O Hf O O Hf O O Hf O O Hf O O Hf O O Hf O O Hf O O Hf O O Hf O O Hf O O Hf O O Hf O O Hf O O Hf O O Hf O O Hf O O Hf O O Hf O O Hf O O Hf O O Hf O O Hf O O Hf O O Hf O O Hf O O Hf O O Hf O O In P Al P In P Al P In P Al P In P Al P In P Al P In P Al P In P Al P In P Al P In P Al P In P Al P In P Al P In P Al P In P Al P In P Al P In P Al P", "substrate_atoms": 132, "positions_from_the_learned_potential_A": [[3.56, 10.07, 6.92], [1.78, 1.21, 6.67], [1.78, 3.82, 6.66], [1.78, 2.52, 8.32], [3.56, 3.76, 8.49], [0.0, 1.26, 8.49], [7.12, 0.0, 10.34], [1.78, 1.26, 10.27], [1.78, 3.78, 10.27], [1.78, 2.52, 12.06], [0.0, 3.78, 12.06], [3.56, 1.26, 12.06], [0.0, 0.0, 13.84], [1.78, 1.26, 13.84], [1.78, 3.78, 13.84], [1.78, 2.52, 15.62], [0.0, 3.78, 15.62], [0.0, 1.26, 15.62], [0.0, 0.0, 17.4], [1.78, 1.26, 17.4], [1.78, 3.78, 17.4], [1.78, 2.52, 19.18], [0.0, 3.78, 19.18], [0.0, 1.26, 19.18], [0.02, 10.03, 20.93], [1.78, 1.32, 20.9], [1.8, 3.86, 21.12], [1.82, 2.57, 22.7], [6.91, 3.76, 22.88], [0.32, 1.19, 22.92], [7.0, 9.98, 24.46], [3.42, 0.74, 26.11], [1.76, 3.69, 24.42], [3.56, 5.03, 6.92], [1.78, 6.25, 6.67], [1.78, 8.86, 6.66], [1.78, 7.55, 8.32], [3.56, 8.8, 8.49], [0.0, 6.3, 8.49], [7.12, 5.04, 10.34], [1.78, 6.3, 10.27], [1.78, 8.82, 10.27], [1.78, 7.56, 12.06], [0.0, 8.82, 12.06], [3.56, 6.3, 12.06], [0.0, 5.04, 13.84], [1.78, 6.3, 13.84], [1.78, 8.82, 13.84], [1.78, 7.56, 15.62], [0.0, 8.82, 15.62], [0.0, 6.3, 15.62], [0.0, 5.04, 17.4], [1.78, 6.3, 17.4], [1.78, 8.82, 17.4], [1.78, 7.56, 19.18], [0.0, 8.82, 19.18], [0.0, 6.3, 19.18], [7.1, 5.1, 20.95], [1.77, 6.35, 20.9], [1.78, 8.86, 21.04], [1.77, 7.63, 22.84], [7.01, 8.76, 22.74], [0.09, 6.3, 22.75], [0.13, 5.03, 24.52], [1.76, 6.32, 24.7], [1.8, 9.15, 24.38], [0.0, 10.07, 6.92], [5.34, 1.21, 6.67], [5.34, 3.82, 6.66], [5.35, 2.52, 8.32], [0.0, 3.76, 8.49], [3.56, 1.26, 8.49], [3.56, 0.0, 10.34], [5.34, 1.26, 10.27], [5.34, 3.78, 10.27], [5.34, 2.52, 12.06], [3.56, 3.78, 12.06], [7.12, 1.26, 12.06], [3.56, 0.0, 13.84], [5.34, 1.26, 13.84], [5.34, 3.78, 13.84], [5.34, 2.52, 15.62], [3.56, 3.78, 15.62], [3.56, 1.26, 15.62], [3.56, 0.0, 17.4], [5.34, 1.26, 17.4], [5.34, 3.78, 17.4], [5.34, 2.52, 19.18], [3.56, 3.78, 19.18], [3.56, 1.26, 19.18], [3.57, 10.02, 20.93], [5.37, 1.27, 21.1], [5.32, 3.81, 20.91], [5.36, 2.44, 22.72], [3.8, 3.72, 23.0], [3.36, 1.19, 22.86], [3.76, 9.99, 24.45], [5.43, 1.27, 24.37], [6.62, 4.44, 26.24], [0.0, 5.03, 6.92], [5.34, 6.25, 6.67], [5.34, 8.86, 6.66], [5.35, 7.55, 8.32], [0.0, 8.8, 8.49], [3.56, 6.3, 8.49], [3.56, 5.04, 10.34], [5.34, 6.3, 10.27], [5.34, 8.82, 10.27], [5.34, 7.56, 12.06], [3.56, 8.82, 12.06], [7.12, 6.3, 12.06], [3.56, 5.04, 13.84], [5.34, 6.3, 13.84], [5.34, 8.82, 13.84], [5.34, 7.56, 15.62], [3.56, 8.82, 15.62], [3.56, 6.3, 15.62], [3.56, 5.04, 17.4], [5.34, 6.3, 17.4], [5.34, 8.82, 17.4], [5.34, 7.56, 19.18], [3.56, 8.82, 19.18], [3.56, 6.3, 19.18], [3.57, 5.11, 20.91], [5.33, 6.33, 21.04], [5.36, 8.89, 20.85], [5.33, 7.39, 22.92], [3.67, 8.68, 22.69], [3.39, 6.23, 22.76], [3.34, 5.06, 24.53], [5.27, 5.88, 24.37], [5.39, 8.75, 24.61], [1.46, 5.2, 44.61], [6.34, 4.27, 45.18], [5.35, 4.97, 43.14], [3.11, 4.04, 43.12], [1.79, 4.97, 41.09], [6.45, 4.19, 41.13], [5.37, 4.96, 39.15], [3.13, 4.02, 39.15], [1.81, 4.96, 37.18], [6.48, 4.18, 37.18], [5.37, 4.96, 35.2], [3.13, 4.02, 35.21], [1.81, 4.96, 33.24], [6.48, 4.18, 33.23], [5.39, 4.98, 31.28], [3.14, 4.05, 31.24], [1.92, 4.94, 29.12], [6.61, 4.14, 29.45], [5.57, 4.96, 27.52], [3.33, 4.09, 27.15], [3.83, 8.56, 44.61], [1.59, 7.63, 45.18], [0.6, 8.33, 43.14], [5.49, 7.4, 43.12], [4.17, 8.32, 41.09], [1.7, 7.55, 41.13], [0.62, 8.32, 39.15], [5.5, 7.38, 39.15], [4.18, 8.32, 37.18], [1.73, 7.54, 37.18], [0.62, 8.32, 35.2], [5.5, 7.38, 35.21], [4.18, 8.32, 33.24], [1.73, 7.54, 33.23], [0.61, 8.33, 31.28], [5.49, 7.41, 31.27], [4.19, 8.38, 29.24], [1.79, 7.51, 29.36], [0.3, 8.5, 27.85], [5.5, 7.35, 27.36], [6.21, 1.84, 44.61], [3.96, 0.91, 45.18], [2.97, 1.61, 43.14], [0.74, 0.68, 43.12], [6.54, 1.61, 41.09], [4.08, 0.83, 41.13], [2.99, 1.6, 39.15], [0.75, 0.66, 39.15], [6.56, 1.6, 37.18], [4.11, 0.82, 37.18], [2.99, 1.6, 35.2], [0.75, 0.66, 35.21], [6.56, 1.6, 33.24], [4.11, 0.82, 33.23], [2.94, 1.63, 31.3], [0.69, 0.68, 31.2], [6.42, 1.62, 29.17], [3.98, 0.86, 29.35], [2.82, 1.66, 27.42], [0.54, 0.66, 27.14]], "relaxed_positions_A": [[3.56, 10.07, 6.92], [1.78, 1.21, 6.67], [1.78, 3.82, 6.66], [1.78, 2.52, 8.32], [3.56, 3.76, 8.49], [0.0, 1.26, 8.49], [7.12, 0.0, 10.34], [1.78, 1.26, 10.27], [1.78, 3.78, 10.27], [1.78, 2.52, 12.06], [0.0, 3.78, 12.06], [3.56, 1.26, 12.06], [0.0, 0.0, 13.84], [1.78, 1.26, 13.84], [1.78, 3.78, 13.84], [1.78, 2.52, 15.62], [0.0, 3.78, 15.62], [0.0, 1.26, 15.62], [0.0, 0.0, 17.4], [1.78, 1.26, 17.4], [1.78, 3.78, 17.4], [1.78, 2.52, 19.18], [0.0, 3.78, 19.18], [0.0, 1.26, 19.18], [0.02, 10.03, 20.97], [1.78, 1.37, 20.89], [1.79, 3.9, 21.13], [1.81, 2.57, 22.7], [6.92, 3.7, 22.88], [0.36, 1.13, 22.91], [7.0, 9.95, 24.49], [3.4, 0.76, 26.05], [1.76, 3.66, 24.43], [3.56, 5.03, 6.92], [1.78, 6.25, 6.67], [1.78, 8.86, 6.66], [1.78, 7.55, 8.32], [3.56, 8.8, 8.49], [0.0, 6.3, 8.49], [7.12, 5.04, 10.34], [1.78, 6.3, 10.27], [1.78, 8.82, 10.27], [1.78, 7.56, 12.06], [0.0, 8.82, 12.06], [3.56, 6.3, 12.06], [0.0, 5.04, 13.84], [1.78, 6.3, 13.84], [1.78, 8.82, 13.84], [1.78, 7.56, 15.62], [0.0, 8.82, 15.62], [0.0, 6.3, 15.62], [0.0, 5.04, 17.4], [1.78, 6.3, 17.4], [1.78, 8.82, 17.4], [1.78, 7.56, 19.18], [0.0, 8.82, 19.18], [0.0, 6.3, 19.18], [7.09, 5.11, 20.98], [1.77, 6.39, 20.9], [1.78, 8.91, 21.03], [1.77, 7.61, 22.84], [6.98, 8.7, 22.7], [0.11, 6.24, 22.76], [0.13, 4.99, 24.56], [1.75, 6.29, 24.73], [1.8, 9.11, 24.33], [0.0, 10.07, 6.92], [5.34, 1.21, 6.67], [5.34, 3.82, 6.66], [5.35, 2.52, 8.32], [0.0, 3.76, 8.49], [3.56, 1.26, 8.49], [3.56, 0.0, 10.34], [5.34, 1.26, 10.27], [5.34, 3.78, 10.27], [5.34, 2.52, 12.06], [3.56, 3.78, 12.06], [7.12, 1.26, 12.06], [3.56, 0.0, 13.84], [5.34, 1.26, 13.84], [5.34, 3.78, 13.84], [5.34, 2.52, 15.62], [3.56, 3.78, 15.62], [3.56, 1.26, 15.62], [3.56, 0.0, 17.4], [5.34, 1.26, 17.4], [5.34, 3.78, 17.4], [5.34, 2.52, 19.18], [3.56, 3.78, 19.18], [3.56, 1.26, 19.18], [3.57, 10.02, 20.96], [5.38, 1.34, 21.09], [5.32, 3.88, 20.9], [5.35, 2.44, 22.75], [3.78, 3.7, 22.98], [3.35, 1.16, 22.85], [3.75, 9.96, 24.44], [5.44, 1.22, 24.33], [6.6, 4.35, 26.22], [0.0, 5.03, 6.92], [5.34, 6.25, 6.67], [5.34, 8.86, 6.66], [5.35, 7.55, 8.32], [0.0, 8.8, 8.49], [3.56, 6.3, 8.49], [3.56, 5.04, 10.34], [5.34, 6.3, 10.27], [5.34, 8.82, 10.27], [5.34, 7.56, 12.06], [3.56, 8.82, 12.06], [7.12, 6.3, 12.06], [3.56, 5.04, 13.84], [5.34, 6.3, 13.84], [5.34, 8.82, 13.84], [5.34, 7.56, 15.62], [3.56, 8.82, 15.62], [3.56, 6.3, 15.62], [3.56, 5.04, 17.4], [5.34, 6.3, 17.4], [5.34, 8.82, 17.4], [5.34, 7.56, 19.18], [3.56, 8.82, 19.18], [3.56, 6.3, 19.18], [3.58, 5.12, 20.96], [5.33, 6.4, 21.04], [5.36, 8.99, 20.77], [5.33, 7.33, 22.99], [3.7, 8.63, 22.64], [3.38, 6.2, 22.78], [3.31, 5.01, 24.61], [5.27, 5.79, 24.35], [5.38, 8.71, 24.6], [1.46, 5.15, 44.62], [6.34, 4.22, 45.18], [5.35, 4.92, 43.14], [3.11, 3.99, 43.12], [1.79, 4.92, 41.09], [6.45, 4.14, 41.13], [5.37, 4.91, 39.15], [3.13, 3.97, 39.15], [1.8, 4.91, 37.18], [6.48, 4.13, 37.18], [5.37, 4.91, 35.21], [3.13, 3.97, 35.21], [1.8, 4.91, 33.24], [6.48, 4.13, 33.24], [5.39, 4.92, 31.29], [3.14, 4.0, 31.23], [1.91, 4.9, 29.15], [6.62, 4.07, 29.45], [5.58, 4.91, 27.54], [3.33, 4.04, 27.15], [3.83, 8.51, 44.62], [1.59, 7.58, 45.18], [0.6, 8.28, 43.14], [5.48, 7.34, 43.12], [4.17, 8.27, 41.09], [1.7, 7.5, 41.13], [0.62, 8.26, 39.15], [5.5, 7.33, 39.15], [4.18, 8.27, 37.18], [1.73, 7.49, 37.18], [0.62, 8.26, 35.21], [5.5, 7.33, 35.21], [4.18, 8.27, 33.24], [1.73, 7.49, 33.24], [0.61, 8.27, 31.3], [5.48, 7.36, 31.25], [4.2, 8.31, 29.23], [1.78, 7.47, 29.34], [0.28, 8.41, 27.81], [5.46, 7.29, 27.28], [6.21, 1.79, 44.62], [3.96, 0.86, 45.18], [2.97, 1.56, 43.14], [0.74, 0.63, 43.12], [6.54, 1.56, 41.09], [4.08, 0.78, 41.13], [2.99, 1.55, 39.15], [0.75, 0.61, 39.15], [6.55, 1.55, 37.18], [4.1, 0.77, 37.18], [2.99, 1.55, 35.21], [0.75, 0.61, 35.21], [6.55, 1.55, 33.24], [4.1, 0.77, 33.24], [2.94, 1.57, 31.3], [0.69, 0.62, 31.19], [6.42, 1.55, 29.19], [3.98, 0.79, 29.33], [2.81, 1.61, 27.41], [0.52, 0.59, 27.09]], "largest_force_eV_per_A": 0.037}, "notes_on_the_results": {"warnings": ["The joined cell has rearranged, moving an atom of O in HfO₂ by 2.3 Å, and another search could end elsewhere.", "The crystals have begun to react or mix, and the values include that. These atoms have lost at least half of their shortest bonds to their own crystal, and are bonded to the other: 2 O of HfO₂ (from Hf to Al)."]}, "run_times": ["structure search with the learned potential PET-MAD and D3 (192 atoms): 728 s on 16 vCPUs (AMD EPYC).", "r²SCAN+rVV10 potentials and edges of a bulk crystal in our DFT code, 2 runs (3 to 4 atoms): 5 to 7 s each on 16 vCPUs (AMD EPYC, Intel Xeon).", "HSE06 band edges of a bulk crystal in our DFT code, 2 runs (3 to 4 atoms): 7 to 8 s each on 16 vCPUs (AMD EPYC, Intel Xeon).", "r²SCAN+rVV10 relaxation of a slab in our DFT code, 5 runs (60 to 192 atoms): 37 to 1,357 s each on 16 vCPUs (Intel Xeon).", "r²SCAN+rVV10 single point of a slab in our DFT code, 5 runs (60 to 192 atoms): 31 to 683 s each on 16 vCPUs (AMD EPYC, Intel Xeon)."]}